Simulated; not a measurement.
{"formula": "Y5PtGa2", "space_group": "Pbam", "property": "Bader charges", "method": {"name": "r²SCAN, with Bader's analysis of the density", "program": "our DFT code", "known_error": "In our tests on over 100 crystals, our DFT code's and VASP's mean charges of an element differed by 0.01 e in the median, and by about 0.3 e at most, in perchlorates, where our DFT code's match a calculation with all the electrons."}, "notes": ["Sites are numbered by element in the order of the structure's list, and are given only where an element's atoms differ by 0.05 e or more.", "A Bader charge is not an oxidation state: in a salt it's usually smaller, and in an alloy it also counts how the atoms share the space.", "Our own script averages the atoms' charges, and gives any maximum of the density on a bond between two like atoms of a non-metal or metalloid to those atoms.", "Electrons between the atoms, as in an electride, count as an atom's unless the density has a maximum there.", "The values leave out spin–orbit coupling."], "values": {"mean_charges_e": {"Y": 1.47, "Pt": -2.9, "Ga": -2.24}, "charges_of_unlike_sites_e": {"Y1": 1.36, "Y2": 1.54, "Y3": 1.46}, "mean_basin_volumes_Å3": {"Y": 18.3, "Pt": 40.1, "Ga": 36.7}}, "structure": {"cell": {"a": 7.336, "b": 12.278, "c": 4.557}, "sites": [["Y", "2a", 0, 0, 0], ["Y", "4g", 0.1572, 0.2873, 0], ["Y", "4h", 0.183, 0.5814, 0.5], ["Pt", "2c", 0, 0.5, 0], ["Ga", "4h", 0.067, 0.8326, 0.5]], "relaxed_in": "r²SCAN", "starting_structure": "a guess, made by putting other elements into a known structure and scaling its cell"}, "ground_state": {"method": "r²SCAN", "program": "our DFT code", "energy_above_hull_meV_per_atom": 50, "magnetic_order": "none"}, "run_times": {"this_property": ["Our DFT code, r²SCAN single point with Bader charges (16 atoms, 210 k-points): 19 s on 16 vCPUs (AMD EPYC)."]}}